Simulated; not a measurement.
{"material": "amorphous Si₄₉Sr₃₀La₁₁Mg₁₀ oxide", "family": "silicate, aluminate and oxynitride glasses", "design": {"Al": 0, "Mg": 10, "Sr": 30, "La": 11, "Y": 0, "Sc": 0, "Ta": 0, "Ti": 0, "nitrogen": 0}, "nominal_atomic_percent": {"Si": 19.25, "Sr": 11.79, "La": 4.32, "Mg": 3.93, "O": 60.71}, "method": "One small cell of this glass, which a learned potential quenched from the melt. r²SCAN in the DFT code relaxed the atoms without spin, in a cell whose volume the potential had set, and HSE06 was run on the result. A gap lies between a cell's highest filled and lowest empty levels at Γ, so tail and defect states count. The formation energy is from the elements' crystals and O₂ and N₂ molecules, with no correction. The quench is many orders of magnitude faster than any real melt's, and the glass has no hydrogen or pores, so a deposited film may be denser or lighter. This composition may crystallise or unmix when it is really melted.", "check_against_measurements": "None of these values has been checked against measurements.", "atoms_in_the_cell": {"La": 2, "Mg": 3, "O": 48, "Si": 16, "Sr": 10}, "shows_crystalline_order": false, "formation_energy_ev_per_atom": -3.14, "r2scan_gap_ev": 4.057, "hse06_gap_ev": 5.121, "relaxation": {"converged": true, "steps": 14, "energy_change_ev": -0.204, "largest_force_left_ev_per_angstrom": 0.049}, "structure_from_the_learned_potential": {"cubic_cell_side_angstrom": 10.496, "positions_angstrom": {"La": [[7.094, 8.747, 9.18], [4.408, 4.383, 3.252]], "Mg": [[1.488, 3.491, 6.692], [5.196, 1.458, 4.932], [0.779, 9.204, 3.362]], "O": [[3.963, 0.446, 6.181], [4.411, 6.782, 3.472], [2.95, 8.775, 7.192], [5.634, 0.609, 0.877], [3.443, 7.905, 9.804], [1.214, 3.416, 10.276], [5.038, 3.422, 5.413], [7.965, 8.418, 5.344], [3.069, 4.843, 1.123], [6.325, 0.5, 3.47], [1.285, 0.66, 3.261], [7.474, 0.724, 8.78], [0.121, 8.785, 5.64], [8.945, 8.074, 7.787], [4.916, 8.612, 5.317], [7.749, 4.938, 7.299], [8.829, 2.506, 7.359], [9.3, 5.205, 3.195], [9.419, 9.641, 2.799], [3.331, 3.662, 7.521], [6.687, 4.877, 3.474], [6.774, 1.277, 6.22], [1.793, 6.67, 8.193], [4.712, 5.78, 6.749], [4.733, 9.193, 2.542], [8.437, 4.559, 9.802], [9.057, 0.017, 6.678], [3.502, 2.07, 3.496], [5.419, 9.43, 7.84], [0.678, 7.1, 3.165], [7.168, 9.104, 1.495], [1.24, 2.386, 5.129], [2.819, 4.751, 5.168], [8.205, 2.819, 2.578], [1.431, 3.269, 2.511], [2.998, 1.471, 9.827], [10.338, 4.656, 6.807], [6.019, 3.77, 9.167], [8.476, 3.672, 5.059], [0.463, 0.909, 10.305], [9.378, 9.341, 0.113], [1.322, 9.241, 1.171], [1.123, 9.148, 9.027], [9.078, 7.232, 1.511], [2.637, 8.667, 3.984], [1.124, 2.033, 7.984], [6.534, 6.412, 9.16], [0.508, 5.453, 1.148]], "Si": [[8.897, 3.95, 6.613], [2.384, 8.11, 8.625], [7.149, 4.919, 8.903], [1.508, 1.958, 9.519], [0.478, 9.78, 10.416], [8.114, 4.126, 3.491], [4.029, 4.406, 6.245], [10.12, 6.253, 2.327], [9.133, 8.833, 6.338], [7.951, 1.112, 7.286], [6.029, 10.187, 2.124], [4.193, 8.335, 3.869], [1.582, 4.177, 1.166], [8.785, 8.84, 1.602], [4.377, 9.454, 6.638], [1.85, 2.109, 3.681]], "Sr": [[2.703, 7.298, 1.57], [4.087, 5.47, 9.139], [8.57, 0.961, 4.2], [4.903, 1.692, 8.309], [7.714, 2.382, 0.213], [1.364, 0.257, 6.408], [6.591, 6.523, 5.469], [3.157, 0.494, 1.491], [1.612, 6.841, 5.563], [10.095, 6.065, 8.962]]}}, "structure_relaxed_by_dft": {"cubic_cell_side_angstrom": 10.496, "positions_angstrom": {"La": [[6.874, 8.873, 9.367], [4.446, 4.366, 3.292]], "Mg": [[1.518, 3.498, 6.67], [5.178, 1.451, 4.94], [0.858, 9.252, 3.189]], "O": [[3.926, 0.467, 6.169], [4.245, 6.762, 3.522], [2.918, 8.806, 7.231], [5.544, 0.191, 0.686], [3.444, 7.848, 9.778], [1.052, 3.298, 10.381], [5.071, 3.41, 5.384], [7.949, 8.644, 5.257], [3.045, 4.753, 1.09], [6.24, 0.569, 3.328], [1.302, 0.674, 3.197], [7.526, 0.74, 8.785], [0.06, 8.611, 5.99], [8.582, 8.277, 7.829], [4.867, 8.596, 5.357], [7.807, 5.059, 7.25], [8.759, 2.599, 7.457], [9.378, 5.215, 3.333], [9.472, 9.615, 2.822], [3.395, 3.625, 7.525], [6.745, 4.899, 3.504], [6.776, 1.271, 6.223], [1.834, 6.597, 8.116], [4.769, 5.741, 6.734], [4.699, 9.122, 2.608], [8.572, 4.756, 9.718], [9.12, 0.143, 6.633], [3.503, 2.098, 3.46], [5.373, 9.5, 7.847], [0.718, 7.143, 3.145], [7.189, 9.002, 1.644], [1.268, 2.338, 5.143], [2.844, 4.696, 5.201], [8.296, 2.872, 2.509], [1.389, 3.276, 2.56], [2.974, 1.509, 9.849], [10.354, 4.668, 6.734], [6.156, 3.81, 9.131], [8.469, 3.593, 5.065], [0.417, 0.81, 10.206], [9.357, 9.257, 0.17], [1.357, 9.226, 1.153], [1.033, 8.941, 9.066], [9.059, 7.171, 1.607], [2.575, 8.755, 4.071], [1.096, 2.062, 7.986], [6.55, 6.47, 9.159], [0.525, 5.442, 1.21]], "Si": [[8.897, 3.978, 6.597], [2.375, 8.031, 8.602], [7.215, 5.007, 8.881], [1.474, 1.937, 9.515], [0.446, 9.688, 10.41], [8.162, 4.12, 3.506], [4.077, 4.374, 6.252], [10.148, 6.234, 2.38], [9.019, 8.937, 6.391], [7.967, 1.158, 7.286], [5.985, 10.072, 2.096], [4.1, 8.32, 3.932], [1.545, 4.134, 1.198], [8.802, 8.772, 1.683], [4.33, 9.485, 6.654], [1.855, 2.103, 3.678]], "Sr": [[2.693, 7.208, 1.505], [4.16, 5.444, 9.095], [8.482, 0.91, 4.158], [4.978, 1.733, 8.383], [8.488, 2.516, 10.475], [1.315, 0.219, 6.4], [6.647, 6.647, 5.516], [3.185, 0.481, 1.474], [1.579, 6.784, 5.505], [9.978, 6.387, 8.643]]}}, "run_times": ["a learned potential's quench at 7 K/ps in LAMMPS, 4 melts to a run, 4 runs (397 to 402 atoms): 4,212 to 4,335 s each on 4 vCPUs (AMD EPYC).", "a learned potential's quench of 6 small cells in LAMMPS (79 atoms): 207 s on 4 vCPUs (AMD EPYC).", "r²SCAN relaxation, 6 runs (79 to 81 atoms): 19 to 100 s each on 16 vCPUs (AMD EPYC, Intel Xeon).", "r²SCAN single point, 6 runs (79 to 81 atoms): 12 to 26 s each on 16 vCPUs (Intel Xeon).", "HSE06 single point, 6 runs (79 to 81 atoms): 27 to 65 s each on 16 vCPUs (Intel Xeon)."]}